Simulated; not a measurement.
{"series": "incorporation of an adatom, as the dopant changes (its sublattice: anion sites; crystal: AlAs; face: (110); cover: none)", "what_changes": "the dopant", "about": "These values are gathered from the members' own records, and the series may have further members that aren't given here. A pair of members is compared in the methods that have both. The methods disagree on it if two put it in opposite orders, each by more than any stated margin, and it's otherwise too close to tell if one is within that margin. Signs are counted likewise. A percentage is null where the mean size is within the margin. Agreement between methods doesn't show that they're right.", "quantities": [{"quantity": "the incorporation energy, in eV", "methods_and_checks": ["Plane-wave PAW DFT on slabs in the DFT code, with no zero-point terms. A learned potential proposed the structures, r²SCAN+rVV10 converged them, and any other method is a single point on those. This sort of energy hasn't been checked against measurements. RPBE has no dispersion term, so can put a state that dispersion binds, as it does a large adsorbed molecule, far too high. The methods' agreement is therefore also counted without it."], "members": [{"member": "Bi", "r²SCAN+rVV10": 0.9, "HSE06-D3(BJ)": 0.86, "rev-vdW-DF2": 0.83, "RPBE": 0.82}, {"member": "N", "note": "Its value was withheld."}, {"member": "P", "r²SCAN+rVV10": -0.24, "HSE06-D3(BJ)": -0.25, "rev-vdW-DF2": -0.23, "RPBE": -0.26}, {"member": "Sb", "r²SCAN+rVV10": 0.53, "HSE06-D3(BJ)": 0.52, "rev-vdW-DF2": 0.52, "RPBE": 0.5}], "agreement": {"margin": 0.03, "all methods but RPBE": {"on_each_member's_sign": {"agree": 3, "disagree": 0}, "on_each_pair's_order": {"agree": 3, "disagree": 0}}, "all methods": {"on_each_member's_sign": {"agree": 3, "disagree": 0}, "on_each_pair's_order": {"agree": 3, "disagree": 0}}, "HSE06-D3(BJ) against r²SCAN+rVV10": {"on_each_member's_sign": {"agree": 3, "disagree": 0}, "on_each_pair's_order": {"agree": 3, "disagree": 0}, "mean_difference": -0.02, "mean_absolute_difference_as_percent_of_the_mean_size": 3.6, "mean_absolute_difference_in_changes_between_members_as_percent_of_their_mean_size": 2.6}, "rev-vdW-DF2 against r²SCAN+rVV10": {"on_each_member's_sign": {"agree": 3, "disagree": 0}, "on_each_pair's_order": {"agree": 3, "disagree": 0}, "mean_difference": -0.0233, "mean_absolute_difference_as_percent_of_the_mean_size": 5.4, "mean_absolute_difference_in_changes_between_members_as_percent_of_their_mean_size": 7.0}, "RPBE against r²SCAN+rVV10": {"on_each_member's_sign": {"agree": 3, "disagree": 0}, "on_each_pair's_order": {"agree": 3, "disagree": 0}, "mean_difference": -0.0433, "mean_absolute_difference_as_percent_of_the_mean_size": 7.8, "mean_absolute_difference_in_changes_between_members_as_percent_of_their_mean_size": 5.3}}}]}